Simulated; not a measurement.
{"series": "Diffusion of Pb along interfaces of Cu (fcc)", "what_changes": "the liner or cap", "about": "These values are gathered from the members' own records, and the series may have further members that aren't given here. A pair of members is compared in the methods that have both. The methods disagree on it if two put it in opposite orders, each by more than any stated margin, and it's otherwise too close to tell if one is within that margin. Signs are counted likewise. A percentage is null where the mean size is within the margin. Agreement between methods doesn't show that they're right.", "quantities": [{"quantity": "activation energy in the easiest direction, in eV", "methods_and_checks": ["r²SCAN forms and saddles in the DFT code, from a learned potential's search, with the other methods as single points on those structures, scaled to their own lattices. They're at 0 K, with one defect in a small periodic cell. Each activation energy counts from the lowest state in its own cell, so an interface that binds the mover can have a higher one than the crystal and still carry more. H, B, C, N and O were made to travel only as interstitials. Guests weren't tried inside the liner or cap. This sort missed its lab check, of activation energies along wires' interfaces. Differences between liners or caps were off by 0.39 eV, or 128% of their measured size. Real liners and caps are often amorphous, and ours are crystals."], "members": [{"member": "coincidence interface of Cu(111) with N-terminated TiN(111)", "r²SCAN": 1.22, "PBEsol": 1.14, "RPBE": 1.04}, {"member": "coincidence interface of Cu(111) with N-terminated WC-type TaN(0001)", "r²SCAN": 1.15, "PBEsol": 1.17, "RPBE": 0.77}, {"member": "coincidence interface of Cu(111) with Ru(0001)", "note": "This cell has three times the area of our usual one for this interface, in which a defect can join its own image, so other movers' values in that one aren't strictly comparable.", "r²SCAN": 1.32, "PBEsol": 1.41, "RPBE": 1.18}, {"member": "coincidence interface of Cu(111) with Si-terminated 3C-SiC(111)", "r²SCAN": 1.52, "PBEsol": 1.64, "RPBE": 1.27}, {"member": "coincidence interface of Cu(111) with Ta-terminated WC-type TaN(0001)", "note": "For Pb in place of Cu, with one Cu vacancy, at the interface: in this narrow cell it can travel through its periodic image, by a closed row of displaced atoms or by leaving a part of itself behind, which is no lone defect's route. Such forms, and the hops whose proposed paths do so, were set aside. ", "r²SCAN": 1.16, "PBEsol": 1.2, "RPBE": 1.02}, {"member": "coincidence interface of Cu(111) with Ti-terminated TiN(111)", "note": "For Pb in place of Cu, with one Cu vacancy, at the interface: in this narrow cell it can travel through its periodic image, by a closed row of displaced atoms or by leaving a part of itself behind, which is no lone defect's route. Such forms, and the hops whose proposed paths do so, were set aside. ", "r²SCAN": 0.96, "PBEsol": 1.08, "RPBE": 0.87}, {"member": "coincidence interface of Cu(111) with β-Si3N4(0001)", "note": "For Pb in place of Cu, with one Cu vacancy, at the interface: its highest hop along [-101] moves 3 atoms at once, by 6.6 Å in all, in a cell only 7.6 Å wide, so its barrier may depend on that width.", "r²SCAN": 1.78, "PBEsol": 1.82, "RPBE": 1.65}], "agreement": {"margin": 0.05, "all methods": {"on_each_member's_sign": {"agree": 7, "disagree": 0}, "on_each_pair's_order": {"agree": 17, "disagree": 2, "too_close_to_tell": 2}}, "PBEsol against r²SCAN": {"on_each_member's_sign": {"agree": 7, "disagree": 0}, "on_each_pair's_order": {"agree": 18, "disagree": 1, "too_close_to_tell": 2}, "mean_difference": 0.05, "mean_absolute_difference_as_percent_of_the_mean_size": 5.6, "mean_absolute_difference_in_changes_between_members_as_percent_of_their_mean_size": 25.3}, "RPBE against r²SCAN": {"on_each_member's_sign": {"agree": 7, "disagree": 0}, "on_each_pair's_order": {"agree": 18, "disagree": 1, "too_close_to_tell": 2}, "mean_difference": -0.187, "mean_absolute_difference_as_percent_of_the_mean_size": 14.4, "mean_absolute_difference_in_changes_between_members_as_percent_of_their_mean_size": 34.2}}}, {"quantity": "segregation energy of the lowest state, in eV (negative where it's bound)", "methods_and_checks": ["r²SCAN forms and saddles in the DFT code, from a learned potential's search, with the other methods as single points on those structures, scaled to their own lattices. They're at 0 K, with one defect in a small periodic cell. Each activation energy counts from the lowest state in its own cell, so an interface that binds the mover can have a higher one than the crystal and still carry more. H, B, C, N and O were made to travel only as interstitials. Guests weren't tried inside the liner or cap. This sort missed its lab check, of activation energies along wires' interfaces. Differences between liners or caps were off by 0.39 eV, or 128% of their measured size. Real liners and caps are often amorphous, and ours are crystals."], "members": [{"member": "coincidence interface of Cu(111) with N-terminated TiN(111)", "r²SCAN": -0.18, "PBEsol": -0.07, "RPBE": -0.31}, {"member": "coincidence interface of Cu(111) with N-terminated WC-type TaN(0001)", "r²SCAN": -0.06, "PBEsol": 0.0, "RPBE": -0.26}, {"member": "coincidence interface of Cu(111) with Ru(0001)", "note": "This cell has three times the area of our usual one for this interface, in which a defect can join its own image, so other movers' values in that one aren't strictly comparable.", "r²SCAN": -0.4, "PBEsol": -0.39, "RPBE": -0.48}, {"member": "coincidence interface of Cu(111) with Si-terminated 3C-SiC(111)"}, {"member": "coincidence interface of Cu(111) with Ta-terminated WC-type TaN(0001)", "note": "For Pb in place of Cu, with one Cu vacancy, at the interface: in this narrow cell it can travel through its periodic image, by a closed row of displaced atoms or by leaving a part of itself behind, which is no lone defect's route. Such forms, and the hops whose proposed paths do so, were set aside. ", "r²SCAN": -0.15, "PBEsol": -0.1, "RPBE": -0.26}, {"member": "coincidence interface of Cu(111) with Ti-terminated TiN(111)", "note": "For Pb in place of Cu, with one Cu vacancy, at the interface: in this narrow cell it can travel through its periodic image, by a closed row of displaced atoms or by leaving a part of itself behind, which is no lone defect's route. Such forms, and the hops whose proposed paths do so, were set aside. "}, {"member": "coincidence interface of Cu(111) with β-Si3N4(0001)", "note": "For Pb in place of Cu, with one Cu vacancy, at the interface: its highest hop along [-101] moves 3 atoms at once, by 6.6 Å in all, in a cell only 7.6 Å wide, so its barrier may depend on that width.", "r²SCAN": -0.85, "PBEsol": -0.84, "RPBE": -0.88}]}, {"quantity": "activation energy in the easiest direction less the perfect crystal's, in eV", "methods_and_checks": ["r²SCAN forms and saddles in the DFT code, from a learned potential's search, with the other methods as single points on those structures, scaled to their own lattices. They're at 0 K, with one defect in a small periodic cell. Each activation energy counts from the lowest state in its own cell, so an interface that binds the mover can have a higher one than the crystal and still carry more. H, B, C, N and O were made to travel only as interstitials. Guests weren't tried inside the liner or cap. This sort missed its lab check, of activation energies along wires' interfaces. Differences between liners or caps were off by 0.39 eV, or 128% of their measured size. Real liners and caps are often amorphous, and ours are crystals."], "members": [{"member": "coincidence interface of Cu(111) with N-terminated TiN(111)", "r²SCAN": -0.3, "PBEsol": -0.49, "RPBE": -0.27}, {"member": "coincidence interface of Cu(111) with N-terminated WC-type TaN(0001)", "r²SCAN": -0.38, "PBEsol": -0.45, "RPBE": -0.54}, {"member": "coincidence interface of Cu(111) with Ru(0001)", "note": "This cell has three times the area of our usual one for this interface, in which a defect can join its own image, so other movers' values in that one aren't strictly comparable.", "r²SCAN": -0.21, "PBEsol": -0.22, "RPBE": -0.13}, {"member": "coincidence interface of Cu(111) with Si-terminated 3C-SiC(111)", "r²SCAN": -0.01, "PBEsol": 0.02, "RPBE": -0.04}, {"member": "coincidence interface of Cu(111) with Ta-terminated WC-type TaN(0001)", "note": "For Pb in place of Cu, with one Cu vacancy, at the interface: in this narrow cell it can travel through its periodic image, by a closed row of displaced atoms or by leaving a part of itself behind, which is no lone defect's route. Such forms, and the hops whose proposed paths do so, were set aside. ", "r²SCAN": -0.36, "PBEsol": -0.43}, {"member": "coincidence interface of Cu(111) with Ti-terminated TiN(111)", "note": "For Pb in place of Cu, with one Cu vacancy, at the interface: in this narrow cell it can travel through its periodic image, by a closed row of displaced atoms or by leaving a part of itself behind, which is no lone defect's route. Such forms, and the hops whose proposed paths do so, were set aside. ", "r²SCAN": -0.56, "PBEsol": -0.54, "RPBE": -0.45}, {"member": "coincidence interface of Cu(111) with β-Si3N4(0001)", "note": "For Pb in place of Cu, with one Cu vacancy, at the interface: its highest hop along [-101] moves 3 atoms at once, by 6.6 Å in all, in a cell only 7.6 Å wide, so its barrier may depend on that width.", "r²SCAN": 0.26, "PBEsol": 0.19, "RPBE": 0.34}]}, {"quantity": "activation energy of that mover's dilute flux in the easiest direction less the perfect crystal's, in eV (with the segregation energy counted)", "methods_and_checks": ["r²SCAN forms and saddles in the DFT code, from a learned potential's search, with the other methods as single points on those structures, scaled to their own lattices. They're at 0 K, with one defect in a small periodic cell. Each activation energy counts from the lowest state in its own cell, so an interface that binds the mover can have a higher one than the crystal and still carry more. H, B, C, N and O were made to travel only as interstitials. Guests weren't tried inside the liner or cap. This sort missed its lab check, of activation energies along wires' interfaces. Differences between liners or caps were off by 0.39 eV, or 128% of their measured size. Real liners and caps are often amorphous, and ours are crystals."], "members": [{"member": "coincidence interface of Cu(111) with N-terminated TiN(111)", "r²SCAN": -0.48, "PBEsol": -0.56, "RPBE": -0.58}, {"member": "coincidence interface of Cu(111) with N-terminated WC-type TaN(0001)", "r²SCAN": -0.44, "PBEsol": -0.45, "RPBE": -0.8}, {"member": "coincidence interface of Cu(111) with Ru(0001)", "note": "This cell has three times the area of our usual one for this interface, in which a defect can join its own image, so other movers' values in that one aren't strictly comparable.", "r²SCAN": -0.61, "PBEsol": -0.61, "RPBE": -0.61}, {"member": "coincidence interface of Cu(111) with Si-terminated 3C-SiC(111)", "PBEsol": -0.3, "RPBE": -0.46}, {"member": "coincidence interface of Cu(111) with Ta-terminated WC-type TaN(0001)", "note": "For Pb in place of Cu, with one Cu vacancy, at the interface: in this narrow cell it can travel through its periodic image, by a closed row of displaced atoms or by leaving a part of itself behind, which is no lone defect's route. Such forms, and the hops whose proposed paths do so, were set aside. ", "r²SCAN": -0.51, "PBEsol": -0.53, "RPBE": -0.55}, {"member": "coincidence interface of Cu(111) with Ti-terminated TiN(111)", "note": "For Pb in place of Cu, with one Cu vacancy, at the interface: in this narrow cell it can travel through its periodic image, by a closed row of displaced atoms or by leaving a part of itself behind, which is no lone defect's route. Such forms, and the hops whose proposed paths do so, were set aside. ", "r²SCAN": -0.85, "PBEsol": -0.87, "RPBE": -0.82}, {"member": "coincidence interface of Cu(111) with β-Si3N4(0001)", "note": "For Pb in place of Cu, with one Cu vacancy, at the interface: its highest hop along [-101] moves 3 atoms at once, by 6.6 Å in all, in a cell only 7.6 Å wide, so its barrier may depend on that width.", "r²SCAN": -0.6, "PBEsol": -0.64, "RPBE": -0.54}]}]}